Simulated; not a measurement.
{"formula": "LiLa3SiS7", "space_group": "P6_3", "property": "band gap", "method": {"name": "HSE06, without phonons or spin–orbit coupling, but for the values that name the coupling", "program": "dft", "known_error": "In our tests on 150 semiconductors to which it gave 1 to 4 eV, HSE06 missed the measured gap by 0.3 eV on average, and was up to about 1 eV too narrow in ionic ones."}, "structure": {"cell": {"a": 10.386, "c": 5.786}, "sites": [["Li", "2a", 0, 0, 0], ["La", "6c", 0.1227, 0.3573, 0.2424], ["Si", "2b", "1/3", "2/3", 0.6564], ["S", "2b", "1/3", "2/3", 0.0187], ["S", "6c", 0.0818, 0.2414, 0.7568], ["S", "6c", 0.1167, 0.5917, 0.5176]], "relaxed_in": "r²SCAN", "starting_structure": "a guess, made by putting other elements into another crystal's structure, and relaxing or resizing it with learned potentials"}, "values": {"band_gap_eV": 2.79, "gap_type": "indirect", "valence_top_at": "Γ", "conduction_bottom_at": "K", "least_direct_gap_eV": 2.94, "least_direct_gap_at": "K", "band_gap_with_spin_orbit_eV": 2.77}, "ground_state": {"method": "r²SCAN", "program": "dft", "energy_above_hull_meV_per_atom": 0, "band_gap_eV": 2.29, "magnetic_order": "none"}, "notes_on_the_results": {"notes": ["The gap with spin–orbit coupling is HSE06's, less the 0.02 eV that the coupling takes from the gap in r²SCAN on this structure."]}, "run_times": {"this_property": ["HSE06 single point with band energies (24 atoms, 36 k-points, bands at 2 k-points): 54 s on 32 vCPUs (Intel Xeon).", "r²SCAN+SOC single point with band energies (24 atoms, 36 k-points, with a search for the band edges over many further k-points): 87 s on 16 vCPUs (AMD EPYC).", "Together these used 52 vCPU-minutes.", "Of these, the runs added for a study of the band edges with spin–orbit coupling (methods run: r²SCAN+SOC) used 23 vCPU-minutes.", "A calculation may also rest on runs that weren't added for it."]}}